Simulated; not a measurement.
{"material": "I-42m Ag₂BaGeS₄(001) on F-43m NdPdBi(100)", "family": "junctions of semiconductors and insulators", "design": {"substrate": "NdPdBi", "film": "Ag2BaGeS4", "fit": 1}, "method": "One abrupt interface between two stoichiometric slabs in vacuum, at 0 K, with the film strained to the substrate. Indices are on the axes of each space group's standard setting. Each crystal was relaxed beforehand in r²SCAN+rVV10 in VASP. The learned potential PET-MAD ranked its faces and endings, and with D3 chose the arrangement, and but for magnetic metals and some other magnets set the film's thinning and inner displacements and each slab's far face, which DFT holds as they are. r²SCAN+rVV10 in our DFT code (PAW, 480 eV, dipole correction) relaxed up to 6 Å on each side of the interface, and the same atoms of each slab alone, for up to three pairs of endings. The values are those of the pair with the highest work of separation less the cost of its two cuts, which is the potential's less what the bare slabs gain in DFT. Band edges are those of the unstrained bulk crystals in HSE06, plus any spin–orbit shift from r²SCAN in VASP, lined up by the atoms' potentials in each slab's middle, and followed to the interface along any field there.", "check_against_measurements": {"summary": "The valence offsets were compared with published measurements on 103 pairs, whatever face was measured, and the conduction offsets on 40, many of them derived from measured gaps. They were 0.91 and 0.93 eV off (root mean square). Half of the valence offsets were within 0.38 eV, but 19 missed by over 1 eV, and the worst by 3.9 eV. Sorted afterwards, those with a face that is said to be made neutral by a partly filled plane, or with a warning of a field, did no better than predicting no change, and those with a gap of over 6 eV were about 1.2 eV off. The work and the dipole are unchecked. About a fifth of the library was added after this comparison: most of its magnets, ordered alloys and semimetals, every crystal of over 24 atoms, and those with Pr, Nd or a noble gas.", "properties": {"valence offset": {"bar": "missed, with a mean error in a change of 0.92 eV, against a bar of 0.35 and 1.76 for predicting no change", "least_change_taken_as_resolved": "0.95 eV"}, "conduction offset": {"bar": "missed, with a mean error in a change of 0.70 eV, against a bar of 0.35 and 1.42 for predicting no change", "least_change_taken_as_resolved": "0.95 eV"}}}, "known_limit": "Our DFT code often warns that a k-mesh, which is shifted off Γ, lacks the crystal's symmetry. For 107 bulk crystals with that warning, the HSE06 gaps were within 0.1 eV of VASP's. Its effect on the slabs is untested.", "warnings": ["Spin–orbit coupling may close or invert NdPdBi's gap, which these edges don't allow for, so they may be out by a few tenths of an eV.", "The 4f electrons of Nd are held in the core, as for a trivalent atom, by pslibrary's PAW files with an added f projector that was set by agreement with VASP.", "In real NdPdBi, 4f levels can lie inside this gap, which may then be narrower, and neither code has them.", "Nothing tests how far the two crystals would react in time, or whether this interface could be grown. Other faces, endings or oxygen contents can give very different values."], "caution": "Some of these results are doubtful; see the notes after them.", "substrate": {"formula": "NdPdBi", "space_group": "F-43m", "lattice_lengths_A": [6.797, 6.797, 6.797], "face": "(100)", "cells_in_the_ending": 2, "outer_planes_before_relaxing": "Pd, Nd₂Bi₂ at 1.7 Å", "on_the_relaxed_bare_face": "each element's outermost atom lies at a depth of 0.0 Å for Pd, 1.2 Å for Bi and 1.3 Å for Nd", "hse06_gap_eV": 0.21, "r2scan_rvv10_gap_without_spin_orbit_coupling_eV": 0.22, "spin_orbit_coupling_included": true, "bare_ionisation_energy_eV": 3.64, "bare_electron_affinity_eV": 3.43}, "film": {"formula": "Ag2BaGeS4", "space_group": "I-42m", "lattice_lengths_A": [6.813, 6.813, 8.001], "face": "(001)", "cells_in_the_ending": 1, "outer_planes_before_relaxing": "Ag, S₂ at 0.7 Å, BaGe at 2.0 Å (the cut goes through a plane of Ag₂, and leaves it partly filled, with Ag)", "on_the_relaxed_bare_face": "each element's outermost atom lies at a depth of 0.0 Å for S, 0.1 Å for Ag, 1.2 Å for Ge and 1.4 Å for Ba", "note": "The lattice lengths are the unstrained crystal's, and the bare levels the strained film's.", "hse06_gap_eV": 1.63, "r2scan_rvv10_gap_without_spin_orbit_coupling_eV": 0.98, "spin_orbit_coupling_included": true, "bare_ionisation_energy_eV": 5.39, "bare_electron_affinity_eV": 3.77}, "fit": "1 cell of Ag₂BaGeS₄(001) on 2 of NdPdBi(100), with [010] along [001], in 46.2 Å² and 90 atoms; the film is strained by −0.2% and −0.2% in the plane and +0.4% along its normal", "values": {"valence_offset_eV": -1.33, "conduction_offset_eV": 0.09, "work_of_separation_J_per_m2": 1.21, "shortest_distance_across_A": 2.66, "interface_dipole_eV": 0.43, "alignment": "between types I and II, as the two conduction edges are nearly level"}, "standard_errors": {}, "definitions": {"valence_offset_eV": "The film's valence edge less the substrate's.", "conduction_offset_eV": "The film's conduction edge less the substrate's.", "work_of_separation_J_per_m2": "The energy to part the interface into two relaxed slabs, with the film still strained.", "shortest_distance_across_A": "The shortest distance between an atom of the substrate and one of the film.", "interface_dipole_eV": "How far joining raises the film's levels against the substrate's, from where a common vacuum level puts them."}, "search": ["the learned potential PET-MAD, with D3's dispersion, relaxed 32 placings, and has a work of separation of 1.19 J/m² for this one", "NdPdBi(100) is made neutral by a partly filled outer plane, and ends, before relaxing and in 2 cells of its face, in Pd, Nd₂Bi₂ at 1.7 Å", "Ag₂BaGeS₄ ends, before relaxing and in one cell of its face, in Ag, S₂ at 0.7 Å, BaGe at 2.0 Å (the cut goes through a plane of Ag₂, and leaves it partly filled, with Ag)", "the potential has no spin, and was given La in place of Nd"], "other_endings": [], "bonding": "shortest distance across 2.66 Å (S–Pd, the film's atom first); contacts within 1.17 times their covalent radii and 0.7 Å of both atoms' shortest: S–Pd 4.3 per nm² at 2.66 Å, S–Nd 4.3 per nm² at 2.88 Å, Ag–Bi 4.3 per nm² at 3.01–3.02 Å, Ag–Nd 4.3 per nm² at 3.10 Å", "structure": {"cell_A": [[4.806, 4.806, 0.0], [-4.806, 4.806, 0.0], [0.0, 0.0, 60.48]], "symbols": "Pd Nd Bi Nd Bi Pd Pd Nd Bi Nd Bi Pd Pd Nd Bi Nd Bi Pd Pd Nd Bi Nd Bi Pd Pd Nd Bi Nd Bi Pd Pd Nd Bi Nd Bi Pd Pd Nd Bi Nd Bi Pd Ag S S Ba Ge S S Ag Ag S S Ba Ge S S Ag Ag S S Ba Ge S S Ag Ag S S Ba Ge S S Ag Ag S S Ba Ge S S Ag Ag S S Ba Ge S S Ag", "substrate_atoms": 42, "positions_from_the_learned_potential_A": [[-0.01, 2.41, 6.61], [-0.01, 9.59, 7.94], [2.34, 7.22, 7.9], [-0.01, 4.85, 7.94], [-2.35, 7.22, 7.9], [2.39, 4.81, 9.67], [-2.41, 4.81, 9.67], [2.4, 2.41, 11.36], [-0.0, 4.81, 11.37], [-2.4, 2.41, 11.36], [4.8, 4.81, 11.37], [-0.0, 2.4, 13.1], [-0.0, 7.21, 13.1], [0.0, 0.0, 14.8], [-2.4, 2.4, 14.8], [0.0, 4.81, 14.8], [2.4, 2.4, 14.8], [2.4, 4.81, 16.5], [-2.4, 4.81, 16.5], [2.4, 2.4, 18.2], [0.0, 4.81, 18.2], [-2.4, 2.4, 18.2], [0.0, 0.0, 18.2], [0.0, 2.4, 19.9], [-0.0, 7.21, 19.9], [0.0, 0.0, 21.59], [-2.4, 2.4, 21.59], [0.0, 4.81, 21.59], [2.4, 2.4, 21.59], [2.4, 4.81, 23.29], [-2.4, 4.81, 23.29], [2.4, 2.41, 25.04], [-0.0, 4.81, 25.01], [2.41, 7.2, 25.04], [0.01, 9.6, 25.01], [0.01, 2.4, 26.72], [0.0, 7.2, 26.74], [0.04, 0.05, 28.45], [2.32, 7.19, 28.53], [-0.03, 4.74, 28.45], [-2.31, 7.21, 28.53], [-2.4, 4.79, 30.13], [-2.39, 4.81, 53.77], [-1.86, 7.13, 53.87], [1.9, 7.3, 53.86], [0.02, 2.39, 52.42], [0.02, 7.21, 52.69], [-0.03, 9.01, 51.35], [0.06, 5.4, 51.37], [2.42, 4.8, 50.55], [-2.38, 4.8, 50.66], [-1.82, 2.41, 49.77], [1.85, 2.38, 49.77], [0.02, 7.2, 48.54], [0.02, 2.39, 48.54], [0.02, 4.22, 47.28], [0.02, 0.57, 47.28], [-2.38, 4.8, 46.53], [2.42, 4.8, 46.53], [-1.81, 7.2, 45.78], [1.84, 7.2, 45.78], [0.02, 2.39, 44.52], [0.02, 7.2, 44.52], [0.02, 9.02, 43.26], [0.02, 5.37, 43.26], [2.42, 4.8, 42.51], [-2.38, 4.8, 42.51], [-1.81, 2.39, 41.76], [1.84, 2.39, 41.76], [0.02, 7.2, 40.5], [0.02, 2.39, 40.5], [0.02, 4.22, 39.25], [0.02, 0.57, 39.25], [-2.38, 4.8, 38.49], [2.42, 4.8, 38.49], [-1.81, 7.2, 37.74], [1.84, 7.2, 37.74], [0.02, 2.39, 36.48], [0.02, 7.2, 36.48], [0.02, 9.03, 35.23], [0.02, 5.37, 35.23], [2.42, 4.79, 34.41], [-2.39, 4.8, 34.48], [-1.8, 2.38, 33.67], [1.84, 2.41, 33.65], [0.03, 7.2, 32.55], [0.01, 2.4, 32.41], [-0.06, 4.35, 31.3], [0.07, 0.44, 31.3], [2.41, 4.8, 30.39]], "relaxed_positions_A": [[-0.01, 2.41, 6.61], [-0.01, 9.59, 7.94], [2.34, 7.22, 7.9], [-0.01, 4.85, 7.94], [-2.35, 7.22, 7.9], [2.39, 4.81, 9.67], [-2.41, 4.81, 9.67], [2.4, 2.41, 11.36], [-0.0, 4.81, 11.37], [-2.4, 2.41, 11.36], [4.8, 4.81, 11.37], [0.0, 2.4, 13.1], [0.0, 7.21, 13.1], [0.0, 0.0, 14.8], [-2.4, 2.4, 14.8], [0.0, 4.81, 14.8], [2.4, 2.4, 14.8], [2.4, 4.81, 16.5], [-2.4, 4.81, 16.5], [2.4, 2.4, 18.2], [0.0, 4.81, 18.2], [-2.4, 2.4, 18.2], [0.0, 0.0, 18.2], [0.0, 2.4, 19.9], [0.0, 7.21, 19.9], [0.0, 0.0, 21.59], [-2.4, 2.4, 21.59], [0.0, 4.81, 21.59], [2.4, 2.4, 21.59], [2.4, 4.81, 23.29], [-2.4, 4.81, 23.29], [2.4, 2.4, 25.01], [-0.0, 4.81, 24.98], [2.41, 7.21, 25.01], [0.0, 9.6, 24.98], [0.0, 2.4, 26.67], [0.0, 7.21, 26.7], [0.02, 0.05, 28.36], [2.33, 7.2, 28.47], [-0.01, 4.75, 28.37], [-2.33, 7.21, 28.47], [-2.4, 4.8, 29.98], [-2.39, 4.82, 53.67], [-1.87, 7.13, 53.76], [1.9, 7.31, 53.75], [0.01, 2.4, 52.32], [0.01, 7.22, 52.58], [-0.03, 9.01, 51.24], [0.06, 5.4, 51.27], [2.41, 4.81, 50.44], [-2.39, 4.81, 50.56], [-1.82, 2.42, 49.67], [1.85, 2.38, 49.67], [0.02, 7.2, 48.43], [0.02, 2.4, 48.43], [0.02, 4.22, 47.18], [0.02, 0.57, 47.18], [-2.39, 4.8, 46.43], [2.42, 4.8, 46.43], [-1.81, 7.2, 45.67], [1.84, 7.2, 45.67], [0.02, 2.4, 44.42], [0.02, 7.2, 44.42], [0.02, 9.03, 43.16], [0.02, 5.38, 43.16], [2.42, 4.8, 42.41], [-2.39, 4.8, 42.41], [-1.81, 2.4, 41.65], [1.84, 2.4, 41.65], [0.02, 7.2, 40.4], [0.02, 2.4, 40.4], [0.02, 4.22, 39.14], [0.02, 0.57, 39.14], [-2.39, 4.8, 38.39], [2.42, 4.8, 38.39], [-1.81, 7.2, 37.64], [1.84, 7.2, 37.64], [0.02, 2.4, 36.38], [0.02, 7.2, 36.38], [0.02, 9.03, 35.13], [0.01, 5.38, 35.13], [2.42, 4.8, 34.32], [-2.39, 4.8, 34.38], [-1.81, 2.38, 33.59], [1.84, 2.41, 33.58], [0.02, 7.2, 32.41], [0.01, 2.4, 32.32], [-0.09, 4.35, 31.22], [0.1, 0.45, 31.22], [2.41, 4.8, 30.3]], "largest_force_eV_per_A": 0.032}, "notes_on_the_results": {"warnings": ["NdPdBi's bare levels, and so the dipole, are those of its partly filled plane, and may be far from a real surface's. So may the line-up, where the crystals hardly bond.", "Ag₂BaGeS₄'s bare levels, and so the dipole, are those of its partly filled plane, and may be far from a real surface's. So may the line-up, where the crystals hardly bond."]}, "run_times": ["structure search with the learned potential PET-MAD and D3 (90 atoms): 185 s on 16 vCPUs (AMD EPYC).", "r²SCAN+rVV10 potentials and edges of a bulk crystal in our DFT code, 2 runs (3 to 8 atoms): 4 to 5 s each on 16 vCPUs (AMD EPYC).", "HSE06 band edges of a bulk crystal in our DFT code (3 atoms): 20 s on 16 vCPUs (AMD EPYC).", "HSE06 band edges of a bulk crystal in our DFT code (8 atoms): 12 s on 16 vCPUs (AMD EPYC).", "r²SCAN+rVV10 relaxation of a slab in our DFT code, 3 runs (42 to 90 atoms): 55 to 349 s each on 16 vCPUs (AMD EPYC).", "r²SCAN+rVV10 single point of a slab in our DFT code, 3 runs (42 to 90 atoms): 40 to 142 s each on 16 vCPUs (AMD EPYC, Intel Xeon)."]}